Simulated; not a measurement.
{"subject": "Diffusion of Ir's own atoms along the coincidence interface of Ir(111) with N-terminated TiN(111)", "series": ["Solutes and the host's own atoms diffusing along the coincidence interface of Ir(111) with N-terminated TiN(111), in which the moving element changes", "Diffusion of the host's own atoms along interfaces of Ir (fcc), in which the liner or cap changes"], "method": "Plane-wave PAW r²SCAN, at a cutoff of 570 eV, with no spin–orbit coupling, zero-point energy, tunnelling or entropy. The periodic cell has 184 sites and one defect, 10.9 Å from its images. Its size is fixed, as are the atoms at its second interface, 12.8 Å away through the Ir and 9.0 Å on the other side. The perfect crystal's cell has 108 sites, and meshes that are about as dense. A learned potential proposed the defect's forms and the hops between them, some of several atoms at once, from 4.5 Å into the Ir, where heights are negative, to 1.0 Å beyond the interface. An optimiser of ours then relaxed on r²SCAN's forces the forms that might be lowest, and the forms and saddles of the lowest routes, aiming at 0.03 eV/Å, on 4 k-points and with a Gaussian smearing of 0.25 eV. Those runs had no spin. Hops in which atoms pass from site to site in a ring round the cell were left out. Each relaxed hop was traced from end to end, in steps that move no atom by more than about 1 Å, so a short one may have no points but its ends and its top. No frequencies were calculated. Each energy is a single point on 25 k-points, with a search for lower electronic states, extrapolated from a smearing of 0.15 eV. There the program solves a few k-points and interpolates to the rest, and the search's trials take a coarser mesh. The other methods are such single points on r²SCAN's deciding structures, on 25 k-points, scaled to their own volume of Ir: PBEsol (480 eV, lengths × 0.9959) and RPBE (480 eV, lengths × 1.011). Lengths, charges and moments are r²SCAN's. A route is a chain of hops that carries the defect on without end, at least partly along the named direction, and its migration barrier is its highest point over that defect's lowest form. An activation energy adds the cost of forming that defect, with the host's atoms taken from or given to the perfect crystal.", "known_errors": "In random cases without a gap, a second search, twice as hard and on another potential, changed the easiest direction's value by 0.03 eV on average (2% of the mean value), and by over 0.1 eV in 4 of 32, and the other direction's by 0.02 eV on average (1% of the mean value), and by over 0.1 eV in 3 of 32. In tests, mostly of metals' grain boundaries, a new search in a cell of about twice the area changed the easiest direction's value by 0.15 eV on average (8% of the mean value), and by over 0.1 eV in 7 of 12, and the other direction's by 0.13 eV on average (6% of the mean value), and by over 0.1 eV in 3 of 11. One ordered boundary or interface at 0 K isn't a real one, which is more disordered and has many routes.", "lab_check": "This sort missed its lab check, of activation energies along wires' interfaces. Differences between liners or caps were off by 0.39 eV, or 128% of their measured size. Real liners and caps are often amorphous, and ours are crystals.", "clean_interface": {"method": "r²SCAN", "surface_cells_of_wire_and_partner": [16, 13], "angle_between_their_shortest_lattice_vectors_deg": 13.9, "wire_strain_percent": 0, "partner_principal_strains_percent": [0.8, 0.8], "wire_thickness_A": 12.8, "partner_thickness_A": 8.9, "wire_atoms_in_a_full_layer": 16, "wire_atoms_added_at_the_interface": -3, "wires_outer_layers": [{"atoms": 13, "spacing_from_the_partners_first_layer_A": 1.87}], "pairs_across_the_interface": {"Ir-N": {"shortest_A": 1.98, "within_2.54_A": {"pairs_per_nm2": 12.7, "mean_A": 2.0}}, "Ir-Ti": {"shortest_A": 2.95, "within_3.61_A": {"pairs_per_nm2": 29.3, "mean_A": 3.27}}}, "work_of_separation_J_m2": 2.52, "parted_face": "The faces keep the interface's own arrangement or number of atoms, so they aren't both perfect.", "work_of_adhesion_against_a_perfect_face_J_m2": 1.86, "work_of_parting_one_layer_within_the_wire_J_m2": 4.74, "found_by": "learned potentials' searches over translations and the number of the wire's atoms, with the lowest forms relaxed in r²SCAN. The orientation and termination were chosen, and the interface was kept sharp."}, "in_the_perfect_crystal": [{"defect": "the Ir vacancy", "searched": {"PET-MAD": {"starts": 5, "forms": 1, "paths": 1}, "r²SCAN": {"forms": 1, "paths": 1}}, "forms": [{"form": "A", "emptiest_Ir_site_before_it_was_emptied": {"neighbours_A": {"Ir": [2.72, 2.72, 2.72, 2.72, 2.72, 2.72, 2.72, 2.72, 2.72, 2.72, 2.72, 2.72]}, "next_atom_beyond_those_A": 3.84, "Voronoi_volume_A3": 14.2}, "nearest_atom_to_that_site_now_A": 2.68, "over_the_lowest_form_eV": {"r²SCAN": 0.0}}], "formation_energy_eV": {"r²SCAN": 1.67, "PBEsol": 1.91, "RPBE": 1.58}, "main_hops": [{"hop": 1, "between_forms": ["A", "A"], "atoms_that_move_A": [["Ir", 2.64]], "Ir_at_the_top": {"neighbours_A": {"Ir": [2.49, 2.49, 2.49, 2.49, 2.9, 2.9, 2.9, 2.91]}, "next_atom_beyond_those_A": 3.6, "Voronoi_volume_A3": 17.7, "Bader_charge_e": 0.09}, "top_over_its_two_ends_eV": {"r²SCAN": [2.66, 2.66]}, "top_over_the_lowest_form_eV": {"r²SCAN": 2.66}}], "lowest_route_in_any_direction": {"hops_in_a_repeat": 1, "repeat_A": 2.72, "highest_hop": 1, "migration_barrier_eV": {"r²SCAN": 2.66, "PBEsol": 2.8, "RPBE": 2.49}}}, {"defect": "the Ir interstitial", "searched": {"PET-MAD": {"starts": 36, "forms": 2, "paths": 62}, "r²SCAN": {"forms": 2, "paths": 1}}, "forms": [{"form": "A", "Ir_atom_farthest_off_a_site": {"neighbours_A": {"Ir": [2.2, 2.39, 2.39, 2.4, 2.4, 2.76, 2.89, 2.91, 2.91, 2.93]}, "next_atom_beyond_those_A": 3.8, "Voronoi_volume_A3": 12.7, "from_the_nearest_Ir_site_A": 1.1, "Bader_charge_e": -0.03}, "host_atoms_well_off_their_sites": 2, "over_the_lowest_form_eV": {"r²SCAN": 0.0}}, {"form": "B", "Ir_atom_farthest_off_a_site": {"neighbours_A": {"Ir": [2.22, 2.22, 2.22, 2.22]}, "next_atom_beyond_those_A": 3.19, "Voronoi_volume_A3": 13.6, "from_the_nearest_Ir_site_A": 1.66, "Bader_charge_e": 0.2}, "host_atoms_well_off_their_sites": 1, "over_the_lowest_form_eV": {"r²SCAN": 1.78}}], "formation_energy_eV": {"r²SCAN": 9.38, "PBEsol": 9.79, "RPBE": 8.62}, "main_hops": [{"hop": 1, "between_forms": ["A", "A"], "atoms_that_move_A": [["Ir", 1.17], ["Ir", 0.82], ["Ir", 0.81]], "Ir_at_the_top": {"neighbours_A": {"Ir": [2.23, 2.32, 2.36, 2.36, 2.41, 2.56]}, "next_atom_beyond_those_A": 2.98, "Voronoi_volume_A3": 12.6, "Bader_charge_e": 0.02}, "top_over_its_two_ends_eV": {"r²SCAN": [0.09, 0.09]}, "top_over_the_lowest_form_eV": {"r²SCAN": 0.09}}], "lowest_route_in_any_direction": {"hops_in_a_repeat": 2, "repeat_A": 3.84, "highest_hop": 1, "migration_barrier_eV": {"r²SCAN": 0.09, "PBEsol": 0.12, "RPBE": 0.1}}}], "at_the_interface": [{"defect": "the Ir vacancy", "searched": {"PET-MAD": {"starts": 61, "forms": 52, "paths": 248}, "r²SCAN": {"forms": 13, "paths": 9, "further_tops_looked_at": 7}}, "forms": [{"form": "A", "emptiest_Ir_site_before_it_was_emptied": {"height_A": -0.94, "neighbours_A": {"N": [2.04]}, "next_atom_beyond_those_A": 2.52, "Voronoi_volume_A3": 15.8}, "nearest_atom_to_that_site_now_A": 2.21, "over_the_lowest_form_eV": {"r²SCAN": 0.0}}, {"form": "B", "emptiest_Ir_site_before_it_was_emptied": {"height_A": -0.92, "neighbours_A": {"N": [2.01]}, "next_atom_beyond_those_A": 2.6, "Voronoi_volume_A3": 15.1}, "nearest_atom_to_that_site_now_A": 2.09, "over_the_lowest_form_eV": {"r²SCAN": 0.16}}, {"form": "C", "emptiest_Ir_site_before_it_was_emptied": {"height_A": -0.91, "neighbours_A": {"N": [2.0]}, "next_atom_beyond_those_A": 2.58, "Voronoi_volume_A3": 14.3}, "nearest_atom_to_that_site_now_A": 1.93, "over_the_lowest_form_eV": {"r²SCAN": 0.44}}, {"form": "D", "emptiest_Ir_site_before_it_was_emptied": {"height_A": -0.93, "neighbours_A": {"N": [2.02]}, "next_atom_beyond_those_A": 2.6, "Voronoi_volume_A3": 14.0}, "nearest_atom_to_that_site_now_A": 2.01, "over_the_lowest_form_eV": {"r²SCAN": 0.48}}, {"form": "E", "emptiest_Ir_site_before_it_was_emptied": {"height_A": -0.94, "neighbours_A": {"N": [2.0]}, "next_atom_beyond_those_A": 2.61, "Voronoi_volume_A3": 15.2}, "nearest_atom_to_that_site_now_A": 2.08, "over_the_lowest_form_eV": {"r²SCAN": 0.51}}, {"form": "F", "emptiest_Ir_site_before_it_was_emptied": {"height_A": -0.93, "neighbours_A": {"N": [2.0]}, "next_atom_beyond_those_A": 2.59, "Voronoi_volume_A3": 15.3}, "nearest_atom_to_that_site_now_A": 2.09, "over_the_lowest_form_eV": {"r²SCAN": 0.56}}, {"form": "G", "emptiest_Ir_site_before_it_was_emptied": {"height_A": -0.91, "neighbours_A": {"N": [2.0]}, "next_atom_beyond_those_A": 2.58, "Voronoi_volume_A3": 14.3}, "nearest_atom_to_that_site_now_A": 2.02, "over_the_lowest_form_eV": {"r²SCAN": 0.59}}, {"form": "H", "emptiest_Ir_site_before_it_was_emptied": {"height_A": -0.93, "neighbours_A": {"N": [2.02]}, "next_atom_beyond_those_A": 2.57, "Voronoi_volume_A3": 14.9}, "nearest_atom_to_that_site_now_A": 2.12, "over_the_lowest_form_eV": {"r²SCAN": 0.72}}, {"form": "I", "emptiest_Ir_site_before_it_was_emptied": {"height_A": -0.94, "neighbours_A": {"N": [1.99]}, "next_atom_beyond_those_A": 2.61, "Voronoi_volume_A3": 14.5}, "nearest_atom_to_that_site_now_A": 2.02, "over_the_lowest_form_eV": {"r²SCAN": 0.78}}, {"form": "J", "emptiest_Ir_site_before_it_was_emptied": {"height_A": -0.94, "neighbours_A": {"N": [1.99]}, "next_atom_beyond_those_A": 2.61, "Voronoi_volume_A3": 14.5}, "nearest_atom_to_that_site_now_A": 1.57, "host_atoms_well_off_their_sites": 1, "over_the_lowest_form_eV": {"r²SCAN": 1.54}}], "formation_energy_eV": {"r²SCAN": 0.69, "PBEsol": 0.94, "RPBE": 0.44}, "main_hops": [{"hop": 1, "between_forms": ["B", "D"], "atoms_that_move_A": [["Ir", 2.73]], "Ir_at_the_top": {"height_A": -0.92, "neighbours_A": {"N": [1.98]}, "next_atom_beyond_those_A": 2.52, "Voronoi_volume_A3": 17.2, "Bader_charge_e": 0.35}, "top_over_its_two_ends_eV": {"r²SCAN": [1.56, 1.24]}, "top_over_the_lowest_form_eV": {"r²SCAN": 1.72}}, {"hop": 2, "between_forms": ["A", "J"], "atoms_that_move_A": [["Ir", 1.62]], "Ir_at_the_top": {"height_A": -0.9, "neighbours_A": {"N": [2.06]}, "next_atom_beyond_those_A": 2.59, "Voronoi_volume_A3": 17.5, "Bader_charge_e": 0.35}, "top_over_its_two_ends_eV": {"r²SCAN": [1.73, 0.19]}, "top_over_the_lowest_form_eV": {"r²SCAN": 1.73}}, {"hop": 3, "between_forms": ["J", "I"], "atoms_that_move_A": [["Ir", 1.38]], "Ir_at_the_top": {"height_A": -0.95, "neighbours_A": {"N": [2.06]}, "next_atom_beyond_those_A": 2.52, "Voronoi_volume_A3": 17.9, "Bader_charge_e": 0.32}, "top_over_its_two_ends_eV": {"r²SCAN": [0.19, 0.96]}, "top_over_the_lowest_form_eV": {"r²SCAN": 1.74}}, {"hop": 4, "between_forms": ["I", "E"], "atoms_that_move_A": [["Ir", 2.91]], "Ir_at_the_top": {"height_A": -0.92, "neighbours_A": {"N": [1.92]}, "next_atom_beyond_those_A": 2.44, "Voronoi_volume_A3": 17.6, "Bader_charge_e": 0.28}, "top_over_its_two_ends_eV": {"r²SCAN": [1.08, 1.35]}, "top_over_the_lowest_form_eV": {"r²SCAN": 1.86}}], "lowest_route_along_[-101]": {"hops_in_a_repeat": 9, "repeat_A": {"[-101]": 5.44, "[1-21]": 9.42}, "highest_hop": 4, "migration_barrier_eV": {"r²SCAN": 1.86, "PBEsol": 1.96, "RPBE": 1.82}}, "lowest_route_along_[1-21]": {"hops_in_a_repeat": 9, "repeat_A": {"[-101]": 5.44, "[1-21]": 9.42}, "highest_hop": 4, "migration_barrier_eV": {"r²SCAN": 1.86, "PBEsol": 1.96, "RPBE": 1.82}}}, {"defect": "the Ir interstitial", "searched": {"PET-MAD": {"starts": 284, "forms": 49, "paths": 703}, "r²SCAN": {"forms": 11, "paths": 9, "further_tops_looked_at": 5}}, "forms": [{"form": "A", "Ir_atom_farthest_off_a_site": {"height_A": -0.9, "neighbours_A": {"N": [2.24, 2.33]}, "next_atom_beyond_those_A": 2.58, "Voronoi_volume_A3": 14.1, "from_the_nearest_Ir_site_A": 2.36, "Bader_charge_e": 0.25}, "host_atoms_well_off_their_sites": 1, "over_the_lowest_form_eV": {"r²SCAN": 0.0}}, {"form": "B", "Ir_atom_farthest_off_a_site": {"height_A": -0.98, "neighbours_A": {"N": [2.25, 2.62, 2.95], "Ir": [2.55, 2.61, 2.61, 2.64, 2.67, 2.68, 2.82, 2.98]}, "next_atom_beyond_those_A": 3.09, "Voronoi_volume_A3": 14.2, "from_the_nearest_Ir_site_A": 2.36, "Bader_charge_e": 0.18}, "host_atoms_well_off_their_sites": 1, "over_the_lowest_form_eV": {"r²SCAN": 0.05}}, {"form": "C", "Ir_atom_farthest_off_a_site": {"height_A": -0.95, "neighbours_A": {"N": [2.23, 2.55], "Ir": [2.57, 2.61, 2.62, 2.65, 2.69, 2.7, 2.8, 2.98]}, "next_atom_beyond_those_A": 3.0, "Voronoi_volume_A3": 14.1, "from_the_nearest_Ir_site_A": 2.25, "Bader_charge_e": 0.2}, "host_atoms_well_off_their_sites": 2, "over_the_lowest_form_eV": {"r²SCAN": 0.07}}, {"form": "D", "Ir_atom_farthest_off_a_site": {"height_A": -0.99, "neighbours_A": {"N": [2.37, 2.57, 2.75], "Ir": [2.56, 2.58, 2.59, 2.63, 2.65, 2.66, 2.85, 2.89], "Ti": [2.91]}, "next_atom_beyond_those_A": 3.74, "Voronoi_volume_A3": 13.9, "from_the_nearest_Ir_site_A": 2.34, "Bader_charge_e": 0.18}, "host_atoms_well_off_their_sites": 2, "over_the_lowest_form_eV": {"r²SCAN": 0.12}}, {"form": "E", "Ir_atom_farthest_off_a_site": {"height_A": -0.95, "neighbours_A": {"N": [2.17, 2.62], "Ir": [2.56, 2.62, 2.65, 2.69, 2.7, 2.7, 2.71, 2.87]}, "next_atom_beyond_those_A": 2.97, "Voronoi_volume_A3": 13.9, "from_the_nearest_Ir_site_A": 2.24, "Bader_charge_e": 0.21}, "host_atoms_well_off_their_sites": 2, "over_the_lowest_form_eV": {"r²SCAN": 0.2}}, {"form": "F", "Ir_atom_farthest_off_a_site": {"height_A": -0.98, "neighbours_A": {"N": [2.36, 2.37], "Ir": [2.57, 2.58, 2.59, 2.62, 2.67, 2.74, 2.74]}, "next_atom_beyond_those_A": 2.98, "Voronoi_volume_A3": 14.1, "from_the_nearest_Ir_site_A": 2.4, "Bader_charge_e": 0.23}, "host_atoms_well_off_their_sites": 2, "over_the_lowest_form_eV": {"r²SCAN": 0.21}}, {"form": "G", "Ir_atom_farthest_off_a_site": {"height_A": -1.02, "neighbours_A": {"Ir": [2.56, 2.57, 2.58, 2.63, 2.64, 2.64, 2.83, 2.87, 2.88], "N": [2.57, 2.62, 2.65], "Ti": [2.95]}, "next_atom_beyond_those_A": 3.76, "Voronoi_volume_A3": 13.4, "from_the_nearest_Ir_site_A": 2.41, "Bader_charge_e": 0.13}, "host_atoms_well_off_their_sites": 2, "over_the_lowest_form_eV": {"r²SCAN": 0.34}}, {"form": "H", "Ir_atom_farthest_off_a_site": {"height_A": -1.01, "neighbours_A": {"N": [2.51, 2.52, 2.71], "Ir": [2.56, 2.57, 2.57, 2.63, 2.64, 2.64, 2.85, 2.86], "Ti": [2.94]}, "next_atom_beyond_those_A": 3.78, "Voronoi_volume_A3": 13.9, "from_the_nearest_Ir_site_A": 2.39, "Bader_charge_e": 0.16}, "host_atoms_well_off_their_sites": 3, "over_the_lowest_form_eV": {"r²SCAN": 0.37}}, {"form": "I", "Ir_atom_farthest_off_a_site": {"height_A": -1.0, "neighbours_A": {"N": [2.46, 2.62, 2.65], "Ir": [2.55, 2.56, 2.58, 2.63, 2.63, 2.65, 2.87, 2.94], "Ti": [2.93]}, "next_atom_beyond_those_A": 3.76, "Voronoi_volume_A3": 14.0, "from_the_nearest_Ir_site_A": 2.39, "Bader_charge_e": 0.16}, "host_atoms_well_off_their_sites": 3, "over_the_lowest_form_eV": {"r²SCAN": 0.63}}], "formation_energy_eV": {"r²SCAN": 0.13, "PBEsol": -0.25, "RPBE": 0.26}, "main_hops": [{"hop": 1, "between_forms": ["I", "G"], "atoms_that_move_A": [["Ir", 1.94]], "Ir_at_the_top": {"height_A": -0.97, "neighbours_A": {"N": [1.95]}, "next_atom_beyond_those_A": 2.46, "Voronoi_volume_A3": 16.6, "Bader_charge_e": 0.26}, "top_over_its_two_ends_eV": {"r²SCAN": [0.83, 1.11]}, "top_over_the_lowest_form_eV": {"r²SCAN": 1.45}}, {"hop": 2, "between_forms": ["D", "G"], "atoms_that_move_A": [["Ir", 2.06], ["Ir", 2.02]], "Ir_at_the_top": {"height_A": -0.88, "neighbours_A": {"N": [1.93]}, "next_atom_beyond_those_A": 2.44, "Voronoi_volume_A3": 16.9, "Bader_charge_e": 0.34}, "top_over_its_two_ends_eV": {"r²SCAN": [1.4, 1.18]}, "top_over_the_lowest_form_eV": {"r²SCAN": 1.52}}, {"hop": 3, "between_forms": ["D", "F"], "atoms_that_move_A": [["Ir", 2.71]], "Ir_at_the_top": {"height_A": -0.97, "neighbours_A": {"N": [1.99]}, "next_atom_beyond_those_A": 2.46, "Voronoi_volume_A3": 16.4, "Bader_charge_e": 0.23}, "top_over_its_two_ends_eV": {"r²SCAN": [1.52, 1.43]}, "top_over_the_lowest_form_eV": {"r²SCAN": 1.64}}, {"hop": 4, "between_forms": ["E", "I"], "atoms_that_move_A": [["Ir", 2.74], ["Ir", 0.88]], "Ir_at_the_top": {"height_A": -0.94, "neighbours_A": {"N": [1.98]}, "next_atom_beyond_those_A": 2.52, "Voronoi_volume_A3": 16.0, "Bader_charge_e": 0.28}, "top_over_its_two_ends_eV": {"r²SCAN": [1.44, 1.02]}, "top_over_the_lowest_form_eV": {"r²SCAN": 1.64}}], "lowest_route_along_[-101]": {"highest_hop": 4, "migration_barrier_eV": {"r²SCAN": 1.64, "PBEsol": 1.84, "RPBE": 1.5}}, "lowest_route_along_[1-21]": {"highest_hop": 4, "migration_barrier_eV": {"r²SCAN": 1.64, "PBEsol": 1.84, "RPBE": 1.5}}}], "result": {"in the perfect crystal": {"carried_in_r²SCAN_by": "the Ir vacancy", "activation_energy_eV": {"r²SCAN": 4.33, "PBEsol": 4.71, "RPBE": 4.07}}, "along [-101]": {"carried_in_r²SCAN_by": "the Ir interstitial", "activation_energy_eV": {"r²SCAN": 1.77, "RPBE": 1.76}}, "along [1-21]": {"carried_in_r²SCAN_by": "the Ir interstitial", "activation_energy_eV": {"r²SCAN": 1.77, "RPBE": 1.76}}, "easiest_direction_less_the_perfect_crystal_eV": {"r²SCAN": -2.56, "PBEsol": -3.11, "RPBE": -2.31}, "log10_rates": {"about": "The common logarithm of (kT/h) exp(−E/kT), per second, with that activation energy as E. The prefactor is assumed, and entropies and correlation are left out, so it may be off by a few powers of ten.", "at_100_C": {"easiest direction": {"r²SCAN": -11.0, "PBEsol": -8.6, "RPBE": -10.9, "spread": 2.4}, "perfect crystal": {"r²SCAN": -45.6, "PBEsol": -50.7, "RPBE": -42.1, "spread": 8.6}}, "at_400_C": {"easiest direction": {"r²SCAN": -0.1, "PBEsol": 1.2, "RPBE": -0.0, "spread": 1.3}, "perfect crystal": {"r²SCAN": -19.3, "PBEsol": -22.1, "RPBE": -17.3, "spread": 4.8}}}}, "structures": {"of": "the Ir interstitial, at the interface, relaxed in r²SCAN", "cell_A": [[10.8748, 0.0, 0.0], [-5.4374, 9.4178, 0.0], [0.0246, 1.0838, 21.7513]], "interface_at_z_A": 10.88, "symbols": "Ti Ti Ti Ti Ti Ti Ti Ti Ti Ti Ti Ti Ti N N N N N N N N N N N N N Ir Ir Ir Ir Ir Ir Ir Ir Ir Ir Ir Ir Ir Ir Ir Ir N N N N N N N N N N N N N Ti Ti Ti Ti Ti Ti Ti Ti Ti Ti Ti Ti Ti N N N N N N N N N N N N N Ti Ti Ti Ti Ti Ti Ti Ti Ti Ti Ti Ti Ti N N N N N N N N N N N N N Ir Ir Ir Ir Ir Ir Ir Ir Ir Ir Ir Ir Ir Ir Ir Ir Ir Ir Ir Ir Ir Ir Ir Ir Ir Ir Ir Ir Ir Ir Ir Ir Ir Ir Ir Ir Ir Ir Ir Ir Ir Ir Ir Ir Ir Ir Ir Ir Ir Ir Ir Ir Ir Ir Ir Ir Ir Ir Ir Ir Ir Ir Ir Ir Ir Ir Ir Ir Ir Ir Ir Ir Ir Ir Ir Ir Ir Ir", "lowest_form_A": [[-1.74, 6.81, 17.89], [-3.87, 8.96, 17.81], [6.26, 5.95, 17.87], [-0.41, 1.74, 17.83], [4.16, 8.18, 17.8], [3.39, 5.27, 17.8], [8.43, 3.88, 17.87], [7.55, 0.94, 17.8], [1.25, 7.51, 17.8], [0.48, 4.67, 17.81], [5.47, 3.04, 17.79], [-0.9, 9.64, 17.83], [2.5, 2.42, 17.76], [-3.46, 7.29, 18.78], [5.38, 9.48, 18.75], [4.62, 6.47, 18.8], [8.8, 2.2, 18.81], [2.51, 8.69, 18.97], [1.76, 5.81, 18.75], [6.7, 4.22, 18.77], [5.82, 1.37, 18.75], [-0.46, 7.97, 18.8], [-1.16, 5.14, 18.77], [3.79, 3.55, 18.68], [-2.59, 10.16, 18.69], [0.88, 2.96, 18.69], [5.29, 10.16, 20.67], [9.23, 3.09, 20.64], [7.95, 5.56, 20.82], [6.76, 7.88, 20.67], [-2.85, 10.26, 20.67], [1.11, 3.15, 20.68], [-0.32, 5.43, 20.66], [-1.41, 7.91, 20.64], [-0.14, 10.37, 20.66], [3.84, 3.27, 20.67], [2.39, 5.57, 20.67], [1.18, 7.92, 20.71], [2.51, 10.25, 20.71], [6.53, 3.37, 20.66], [5.17, 5.69, 20.64], [3.86, 7.93, 20.71], [8.74, 2.17, 11.78], [6.66, 4.41, 11.82], [5.9, 1.42, 11.75], [4.58, 6.55, 11.72], [3.71, 3.66, 11.64], [2.99, 0.67, 11.87], [2.56, 8.68, 11.77], [1.61, 5.77, 11.88], [0.74, 2.88, 11.82], [5.45, 9.44, 11.73], [-0.38, 7.93, 11.91], [-1.31, 5.09, 11.92], [-3.32, 7.29, 11.9], [-0.91, 3.36, 12.79], [7.89, 5.59, 12.79], [7.09, 2.7, 12.72], [5.84, 7.76, 12.78], [4.96, 4.86, 12.72], [4.24, 1.94, 12.62], [3.77, 9.91, 12.77], [2.89, 7.0, 12.77], [2.03, 4.05, 12.71], [1.27, 1.17, 12.76], [0.89, 9.17, 12.76], [-0.02, 6.24, 12.82], [-2.03, 8.44, 12.81], [8.35, 3.86, 14.12], [6.26, 6.04, 14.1], [5.42, 3.13, 14.04], [4.18, 8.21, 14.07], [3.35, 5.31, 14.06], [2.5, 2.42, 14.05], [7.53, 0.96, 14.08], [1.26, 7.49, 14.12], [0.4, 4.59, 14.12], [-0.44, 1.69, 14.08], [-0.83, 9.66, 14.1], [-1.68, 6.76, 14.16], [-3.78, 8.94, 14.11], [-1.27, 5.08, 15.34], [-3.37, 7.26, 15.33], [6.68, 4.34, 15.3], [5.4, 9.44, 15.29], [4.61, 6.54, 15.29], [3.77, 3.62, 15.22], [8.74, 2.15, 15.3], [2.53, 8.68, 15.29], [1.72, 5.8, 15.29], [0.8, 2.91, 15.26], [5.85, 1.41, 15.26], [-0.39, 7.95, 15.33], [-2.51, 10.15, 15.26], [7.94, 5.55, 16.53], [5.83, 7.73, 16.5], [5.02, 4.82, 16.46], [3.75, 9.9, 16.51], [2.93, 7.01, 16.5], [2.1, 4.11, 16.44], [7.11, 2.64, 16.48], [0.84, 9.17, 16.5], [0.01, 6.29, 16.5], [-0.84, 3.38, 16.49], [4.18, 1.92, 16.43], [-2.1, 8.45, 16.48], [1.24, 1.22, 16.45], [-4.26, 8.4, 1.11], [-0.23, 1.31, 1.11], [-1.6, 3.64, 1.15], [-2.89, 6.06, 1.15], [-1.56, 8.41, 1.12], [2.49, 1.34, 1.1], [1.11, 3.66, 1.11], [-0.19, 6.02, 1.11], [1.13, 8.41, 1.14], [5.19, 1.37, 1.11], [3.83, 3.71, 1.12], [2.49, 6.03, 1.14], [3.87, 8.39, 1.14], [7.9, 1.32, 1.11], [6.53, 3.72, 1.15], [5.22, 6.08, 1.11], [-2.93, 7.61, 3.34], [1.14, 0.55, 3.33], [-0.23, 2.9, 3.34], [-1.58, 5.26, 3.36], [-0.21, 7.62, 3.34], [3.85, 0.55, 3.33], [2.49, 2.9, 3.34], [1.14, 5.26, 3.34], [2.5, 7.61, 3.33], [6.57, 0.55, 3.32], [5.22, 2.9, 3.35], [3.86, 5.27, 3.34], [5.23, 7.62, 3.32], [9.29, 0.54, 3.33], [7.93, 2.9, 3.34], [6.58, 5.26, 3.34], [-1.57, 6.83, 5.55], [-2.95, 9.19, 5.56], [1.14, 2.12, 5.56], [-0.21, 4.47, 5.56], [1.15, 6.83, 5.57], [-0.23, 9.18, 5.55], [3.85, 2.12, 5.55], [2.51, 4.48, 5.56], [3.87, 6.83, 5.56], [2.5, 9.19, 5.56], [6.56, 2.11, 5.56], [5.22, 4.47, 5.56], [6.58, 6.83, 5.56], [5.21, 9.19, 5.56], [9.29, 2.12, 5.56], [7.94, 4.47, 5.57], [-0.2, 6.06, 7.78], [-1.61, 8.4, 7.77], [2.45, 1.35, 7.79], [1.18, 3.73, 7.77], [2.55, 6.09, 7.78], [1.12, 8.43, 7.78], [5.17, 1.35, 7.78], [3.9, 3.68, 7.78], [5.25, 6.0, 7.78], [3.86, 8.43, 7.78], [7.92, 1.32, 7.78], [6.6, 3.64, 7.78], [-2.92, 6.01, 7.77], [-4.33, 8.39, 7.78], [-0.25, 1.34, 7.78], [-1.56, 3.67, 7.78], [1.25, 5.4, 9.95], [-0.27, 7.69, 9.94], [3.64, 0.54, 9.96], [4.02, 5.12, 9.98], [2.5, 7.87, 9.94], [6.41, 0.69, 9.94], [6.67, 5.09, 9.93], [5.19, 7.48, 9.96], [-4.53, 9.9, 9.96], [8.13, 2.74, 9.95], [-1.5, 5.22, 9.94], [-3.0, 7.54, 9.94], [-0.06, 2.96, 9.95], [2.61, 2.96, 9.93]], "top_of_the_easiest_route_A": [[-1.74, 6.81, 17.89], [-3.87, 8.96, 17.81], [6.26, 5.95, 17.87], [-0.41, 1.74, 17.83], [4.16, 8.18, 17.8], [3.39, 5.27, 17.8], [8.43, 3.88, 17.87], [7.55, 0.94, 17.8], [1.25, 7.51, 17.8], [0.48, 4.67, 17.81], [5.47, 3.04, 17.79], [-0.9, 9.64, 17.83], [2.5, 2.42, 17.76], [-3.46, 7.29, 18.78], [5.38, 9.48, 18.75], [4.62, 6.47, 18.8], [8.8, 2.2, 18.81], [2.51, 8.69, 18.97], [1.76, 5.81, 18.75], [6.7, 4.22, 18.77], [5.82, 1.37, 18.75], [-0.46, 7.97, 18.8], [-1.16, 5.14, 18.77], [3.79, 3.55, 18.68], [-2.59, 10.16, 18.69], [0.88, 2.96, 18.69], [5.29, 10.16, 20.67], [9.23, 3.09, 20.64], [7.95, 5.56, 20.82], [6.76, 7.88, 20.67], [-2.85, 10.26, 20.67], [1.11, 3.15, 20.68], [-0.32, 5.43, 20.66], [-1.41, 7.91, 20.64], [-0.14, 10.37, 20.66], [3.84, 3.27, 20.67], [2.39, 5.57, 20.67], [1.18, 7.92, 20.71], [2.51, 10.25, 20.71], [6.53, 3.37, 20.66], [5.17, 5.69, 20.64], [3.86, 7.93, 20.71], [8.79, 2.07, 11.65], [6.68, 4.3, 11.75], [5.91, 1.33, 11.79], [4.53, 6.39, 11.85], [3.73, 3.49, 11.82], [2.94, 0.61, 11.84], [2.5, 8.53, 11.87], [1.6, 5.65, 11.9], [0.74, 2.74, 11.8], [5.4, 9.24, 11.71], [-0.4, 7.86, 11.92], [-1.3, 4.98, 11.86], [-3.35, 7.2, 11.86], [-0.88, 3.26, 12.78], [7.9, 5.5, 12.76], [7.12, 2.61, 12.72], [5.8, 7.62, 12.79], [4.97, 4.7, 12.71], [4.23, 1.79, 12.69], [3.75, 9.8, 12.79], [2.87, 6.86, 12.79], [2.02, 3.91, 12.74], [1.22, 1.04, 12.72], [0.87, 9.07, 12.79], [-0.05, 6.15, 12.8], [-2.08, 8.35, 12.79], [8.34, 3.78, 14.08], [6.27, 5.96, 14.1], [5.44, 3.06, 14.06], [4.17, 8.13, 14.1], [3.34, 5.22, 14.11], [2.49, 2.33, 14.08], [7.52, 0.89, 14.08], [1.24, 7.41, 14.14], [0.39, 4.5, 14.11], [-0.44, 1.6, 14.07], [-0.85, 9.59, 14.11], [-1.69, 6.69, 14.14], [-3.79, 8.86, 14.1], [-1.28, 5.0, 15.31], [-3.37, 7.19, 15.32], [6.7, 4.27, 15.28], [5.4, 9.38, 15.29], [4.61, 6.47, 15.31], [3.77, 3.56, 15.24], [8.75, 2.09, 15.29], [2.52, 8.62, 15.31], [1.69, 5.73, 15.3], [0.78, 2.82, 15.26], [5.86, 1.35, 15.28], [-0.41, 7.9, 15.33], [-2.53, 10.09, 15.26], [7.94, 5.51, 16.53], [5.83, 7.68, 16.5], [5.02, 4.77, 16.47], [3.75, 9.86, 16.51], [2.93, 6.96, 16.5], [2.1, 4.06, 16.44], [7.11, 2.6, 16.48], [0.84, 9.13, 16.51], [0.01, 6.25, 16.5], [-0.85, 3.34, 16.48], [4.18, 1.87, 16.44], [-2.11, 8.41, 16.49], [1.23, 1.17, 16.45], [-4.26, 8.43, 1.11], [-0.23, 1.34, 1.11], [-1.6, 3.68, 1.15], [-2.89, 6.1, 1.15], [-1.55, 8.45, 1.11], [2.5, 1.37, 1.1], [1.11, 3.69, 1.11], [-0.2, 6.06, 1.11], [1.13, 8.45, 1.14], [5.2, 1.42, 1.1], [3.83, 3.74, 1.11], [2.49, 6.07, 1.14], [3.87, 8.43, 1.14], [7.89, 1.36, 1.1], [6.53, 3.76, 1.15], [5.22, 6.11, 1.11], [-2.92, 7.69, 3.34], [1.14, 0.62, 3.33], [-0.23, 2.96, 3.34], [-1.57, 5.32, 3.37], [-0.21, 7.69, 3.34], [3.86, 0.63, 3.33], [2.49, 2.98, 3.32], [1.14, 5.32, 3.34], [2.5, 7.68, 3.33], [6.57, 0.62, 3.32], [5.21, 2.98, 3.34], [3.85, 5.34, 3.33], [5.23, 7.68, 3.32], [9.29, 0.6, 3.31], [7.93, 2.96, 3.34], [6.6, 5.34, 3.35], [-1.56, 6.91, 5.56], [-2.93, 9.29, 5.56], [1.15, 2.21, 5.55], [-0.19, 4.55, 5.58], [1.15, 6.92, 5.56], [-0.23, 9.27, 5.55], [3.86, 2.23, 5.55], [2.52, 4.58, 5.56], [3.87, 6.94, 5.56], [2.49, 9.28, 5.56], [6.56, 2.21, 5.56], [5.23, 4.58, 5.53], [6.59, 6.93, 5.55], [5.22, 9.28, 5.54], [9.29, 2.21, 5.54], [7.95, 4.56, 5.56], [-0.18, 6.14, 7.79], [-1.6, 8.51, 7.78], [2.47, 1.5, 7.8], [1.17, 3.8, 7.85], [2.54, 6.19, 7.77], [1.11, 8.53, 7.76], [5.15, 1.46, 7.76], [3.93, 3.86, 7.73], [5.28, 6.2, 7.78], [3.88, 8.56, 7.76], [7.89, 1.46, 7.77], [6.57, 3.79, 7.77], [-2.91, 6.12, 7.78], [-4.27, 8.53, 7.75], [-0.23, 1.44, 7.72], [-1.56, 3.79, 7.76], [1.29, 5.49, 9.95], [-0.26, 7.75, 9.94], [3.62, 0.64, 9.96], [3.05, 3.27, 10.0], [2.5, 7.94, 9.96], [6.38, 0.78, 9.93], [6.62, 5.26, 9.94], [4.02, 5.74, 10.01], [-5.54, 8.09, 9.97], [7.89, 3.01, 9.9], [-1.47, 5.28, 9.92], [-2.97, 7.62, 9.93], [0.83, 2.06, 9.93], [-1.61, 0.85, 9.95]]}, "run_times": ["search for forms and paths on the learned potential PET-MAD, 2 runs (183 to 185 atoms): 3,566 to 10,583 s each on 16 vCPUs (AMD EPYC).", "r²SCAN relaxations of forms, paths and saddles in the DFT code, 40 runs (183 to 185 atoms): 36 to 12,591 s each on 16 vCPUs (AMD EPYC, Intel Xeon, Intel Xeon 6975P-C).", "search for forms and paths on the learned potential PET-MAD, 14 runs (107 to 185 atoms): 2 to 895 s each on 8 vCPUs (AMD EPYC, Intel Xeon).", "r²SCAN single point, with a search for lower electronic states, in the DFT code, 28 runs (109 to 185 atoms): 43 to 85 s each on one H100.", "PBEsol stresses of the perfect crystal, for its lattice, in the DFT code (1 atoms): 5 s on 16 vCPUs (AMD EPYC).", "PBEsol single point, with a search for lower electronic states, in the DFT code, 6 runs (183 to 185 atoms): 29 to 43 s each on one H100.", "RPBE stresses of the perfect crystal, for its lattice, in the DFT code (1 atoms): 5 s on 16 vCPUs (AMD EPYC).", "RPBE single point, with a search for lower electronic states, in the DFT code, 6 runs (183 to 185 atoms): 32 to 39 s each on one H100.", "r²SCAN single point, with a search for lower electronic states, in the DFT code, 6 runs (107 to 184 atoms): 40 to 69 s each on one H200.", "PBEsol single point, with a search for lower electronic states, in the DFT code, 6 runs (107 to 184 atoms): 20 to 37 s each on one H200.", "RPBE single point, with a search for lower electronic states, in the DFT code, 6 runs (107 to 184 atoms): 21 to 37 s each on one H200.", "r²SCAN relaxations of forms, paths and saddles in the DFT code, 5 runs (107 to 109 atoms): 592 to 1,720 s each on 8 vCPUs (AMD EPYC)."]}